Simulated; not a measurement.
{"property": "local vibrational modes of a defect", "host": "4H-SiC", "formula": "SiC", "defect": "Cl on a site of C paired with Sc on a site of Si", "symbol": "Cl_C–Sc_Si", "charge": "-2", "space_group_of_the_host": "P6_3mc", "series": ["Local modes of Cl on a site of C paired with another defect, in 4H-SiC", "Local modes of Cl_C–Sc_Si in 4H-SiC, by charge", "Local modes of Cl_C–Sc_Si(-2) across hosts"], "method": "Every value is calculated by DFT, and not measured, in the plane-wave PAW program VASP 6.6.1, and is in the meta-GGA r²SCAN unless it's under another method's name. The cell has 96 sites, on the lattice of r²SCAN in our DFT code, with one mean-value k-point, a cutoff of 500 eV and the PAW files C_GW_new, Cl_GW, Sc_sv_GW and Si. Its charge has a uniform background, and its forces no correction for that. Each run began with a rough one in PBEsol, from neutral atoms, whose mismatch in charge can set off a BRMIX warning there. The form and spin that it starts from were the lowest at this charge in HSE06, in a search of many sites, shapes and spins in our DFT code, on an earlier build, in which this charge is stable for some Fermi levels. That leaves out states whose carrier spreads into the host's bands. Such a search misses a lower form in about 4% of cases. r²SCAN relaxed that start, and moved the light atom (Cl#1) by ±0.02 Å along three axes. The other force constants began as the perfect supercell's in r²SCAN, with guessed springs for new bonds. Those that a local mode needs were then calculated, by further moves along it, until at least 95% of it lay along calculated moves. That analysis is by our own code. To compare methods, the screened hybrid HSE06 and the GGAs PBEsol and RPBE were each set to relax the defect in that cell, and to move one light atom there along its stiffest axis. All keep that one lattice. Each method's own would change its values. There is no dispersion term, spin–orbit coupling, temperature or zero-point expansion of the lattice.", "lab_check": "For modes of heavier atoms, r²SCAN passed a check against 45 measured lines in semiconductors, with none in an oxide. It found no mode for one. Its harmonic values of the rest were 2.0% off on average and 9% at worst, and its changes between defects in one host were 8% off, with the right sign in 269 of the 270 that were over 3%. HSE06 was about 2% off, and PBEsol and RPBE 3 to 4% too low. Over both H and heavier atoms, 45 isotope shifts were 4.6% off. Most of the measured lines were read in abstracts, reviews and tables, and no mode in a gap of the host's bands was among them.", "known_error": "In 95 defects in oxides, nitrides and other crystals with wide gaps, a cell of about twice this size changed local modes by 0.5% on average and 2.6% at most, but for one that relaxed otherwise. A 2×2×2 k-mesh changed those of about 120 defects by 0.2% on average and 3% at most. Harder PAW files at 950 eV changed 115 defects' modes by 0.5% on average and 7% at most. Moving every atom changed three defects' by at most 0.2%. A mode near a band's edge can count as local in one cell and not in another, and one can be missed if it's weakly localised, above all in a gap, or if it lies mostly on a displaced neighbour. Under 1,000 cm⁻¹ HSE06's values, which come from its forces, are now and then rough. ", "definitions": "A local mode here lies outside the perfect crystal's phonon bands (over 1% above their top, or in a gap and 2.5% clear of them), and has at least 30% of its kinetic energy on the light atoms and their neighbours. The defect's other atoms may have modes of their own, which are given apart, and only where they were calculated and lie over 2% above the bands. The point group is that of the atoms within about 3 Å of the defect, to 0.05 Å. Modes that it makes degenerate are given as one, at their mean, since the cell's shape and its k-points can split them, and can lower the point group too. Wavenumbers are harmonic unless they're called anharmonic, and are for each element's commonest isotope. Whether a mode shows in infrared absorption or Raman scattering isn't calculated. A light atom's force constants and own wavenumbers are with every other atom held, along its three principal axes, and aren't lines of a spectrum. Its quartiles are those of the wavenumbers among which its kinetic energy along that axis is shared once all atoms move. Inside the host's bands these are rough, since they rest mostly on the perfect crystal's force constants, and are no sharp lines. A small v is a vacancy.", "notes": ["In the search this charge was stable over less than 0.15 eV of Fermi levels in HSE06 and not stable in r²SCAN, so it may not occur in equilibrium."], "structure_in_r²SCAN": {"shape": "One Cl lies 0.32 Å from a 4-fold site of C, with 3 Si at 2.14 to 2.56 Å and 1 Sc at 2.31 Å. One Sc lies on a 4-fold site of Si, with 3 C at 2.06 to 2.11 Å and 1 Cl at 2.31 Å. Those two atoms are 2.31 Å apart. Of the host's other atoms, these have drawn together: Si–Si from 3.08 to 2.48 Å, Si–Si from 3.08 to 2.44 Å, Si–Si from 3.08 to 2.51 Å, Si–Si from 3.08 to 2.49 Å and Si–Si from 3.08 to 2.51 Å, and 1 more pairs.", "point_group": "C1", "atoms_Å": {"Cl#1": "0.000 0.000 0.000", "Si#2": "1.564 -1.192 0.832", "Sc#3": "-1.941 -1.068 0.649", "Si#4": "-0.268 2.303 0.961", "Si#5": "-0.281 -0.146 -2.536"}, "largest_force_left_eV/Å": 0.006}, "electrons_in_r²SCAN": {"net_spin_μB": 0, "least_gap_within_one_spin_at_the_k_point_eV": 1.07, "energies_of_other_net_spins_above_it_unrelaxed_eV": {"2 μB": 0.98}}, "top_of_the_host's_phonon_bands_in_r²SCAN": "956 cm⁻¹, from the force constants of a perfect cell of 160 sites. Those lack the long-range field of the longest longitudinal optical waves, which may lie higher, or in a gap. Without that field a gap among the optical bands can also close, and a mode in it then isn't listed.", "local_modes": "In r²SCAN none was found about Cl#1, whose motion is shared among the host's own modes, or only weakly localised.", "light_atoms_in_r²SCAN": [{"atom": "Cl#1", "neighbours_Å": {"Si#2": 2.135, "Sc#3": 2.308, "Si#4": 2.51, "Si#5": 2.556}, "principal_axes": [{"axis": "-0.98 -0.20 0.08", "force_constant_eV/Å²": 17.3, "own_wavenumber_cm⁻¹": 367, "quartiles_cm⁻¹": [220, 350, 460]}, {"axis": "-0.21 0.84 -0.51", "force_constant_eV/Å²": 12.1, "own_wavenumber_cm⁻¹": 307, "quartiles_cm⁻¹": [220, 250, 340]}, {"axis": "-0.04 0.51 0.86", "force_constant_eV/Å²": 7.09, "own_wavenumber_cm⁻¹": 235, "quartiles_cm⁻¹": [190, 200, 270]}]}], "own_wavenumber_of_Cl#1_along_its_stiffest_axis": {"by_method_cm⁻¹": {"r²SCAN": 367, "HSE06": 364, "PBEsol": 346, "RPBE": 353}, "methods'_range_as_%_of_their_mean": 5.8}, "bonds_by_method_Å": {"Cl#1–Si#2": {"r²SCAN": 2.135, "HSE06": 2.134, "PBEsol": 2.186, "RPBE": 2.174}}, "host_crystal": {"primitive_cell_Å": ["3.0779 0.0000 0.0000", "-1.5390 2.6655 0.0000", "0.0000 0.0000 10.0772"], "supercell_matrices": {"96 sites": [[4, 2, 0], [-2, 2, 0], [1, 2, 1]]}}, "run_times": ["r²SCAN relaxation, force constants and local modes, in VASP, in the small cell (96 atoms): 1,149 s on 16 vCPUs (AMD EPYC).", "HSE06 relaxation and displacements, in VASP, in the small cell (96 atoms): 1,181 s on 32 vCPUs (AMD EPYC).", "PBEsol relaxation and displacements, in VASP, in the small cell (96 atoms): 257 s on 16 vCPUs (Intel Xeon).", "RPBE relaxation and displacements, in VASP, in the small cell (96 atoms): 181 s on 16 vCPUs (AMD EPYC).", "r²SCAN single point at another spin, in VASP, in the small cell (96 atoms): 113 s on 16 vCPUs (AMD EPYC)."]}